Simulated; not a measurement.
{"reaction": "CrO2Cl2 + H2O → CrO(OH)2Cl2", "what": "Addition in the gas: the H–OH bond of H2O adds across Cr=O, with OH going to Cr.", "about": "One reaction of two uncharged molecules in the gas. The first is a precursor for atomic layer or chemical vapour deposition, a fragment of one or the product of its earlier exchanges, and the other a co-reactant, etchant, by-product or radical that it may meet. Such reactions run where doses overlap, and are only analogues of those on a surface. The reaction was listed by rule, so the same pair may react faster in another way, and its molecules may never have been made. Each is taken as a monomer, though some, such as BH3 and many of Al's, dimerise. Formulas show which atoms are joined, and no multiple bonds.", "method": {"program": "PySCF 2.15.1, in Gaussian basis sets with density fitting. Elements beyond Kr have scalar-relativistic core potentials, and lighter ones no relativity.", "search": "The learned potential OrbMol-v2 searched each molecule's shapes, conformers and spins. It sought the path from random guesses with the bonds half made, and by drawing the free molecules together, and followed each saddle down on both sides. Isomers of one complex are taken to interconvert freely.", "structures": "The lowest few forms of each molecule and the lowest path's saddles were relaxed in ωB97X-D3(BJ), in def2-TZVP with def2-SVP on C and H. So were that path's intermediates, and the reactants' complex and the deepest one where the potential binds them by over 34 kJ/mol, in one whole spin. That functional also gave the harmonic vibrations (by finite differences), the dipoles, the Mayer bond orders and the Hirshfeld charges, whose free atoms are spherical, spin-restricted Hartree–Fock ones.", "energies": "Single points on those structures in def2-TZVPD, with no counterpoise correction. ωB97M-V is the main method, and each molecule has the spin that is lowest in it. Open shells are unrestricted, and so is a singlet saddle, pair's complex or molecule with a partly filled d shell, where ωB97X-D3(BJ) finds that lower. Those states were tested for stability only in that functional, from which the others start. The d⁰ molecules of Cr, Ru and Os were tested too, unless a doubt says otherwise, but are taken as open shells only where all four functionals prefer that by 8 kJ/mol or more, since exact exchange favours it. Other singlet molecules are restricted and untested. r²SCAN has no exact exchange, and usually puts barriers too low. Spin–orbit coupling is left out, but for the levels of free O, OH and halogen atoms, which are from separate first-order PBE0 runs in our DFT code.", "CCSD(T)": "On restricted Hartree–Fock orbitals with a frozen core, in def2-TZVPP, plus MP2's change on going to def2-QZVPP. It isn't extrapolated to a complete basis. Transition metals' outer s and p shells, and the d shells of Ga to Br and In to I, are correlated in these valence bases with no counterpoise correction, which overbinds their saddles and complexes (by up to 26 kJ/mol, or 39%, in a few tests in MP2).", "thermal_terms": "Ideal gases at 1 bar, of rigid rotors with unscaled harmonic vibrations, each in one conformer. The entropy of modes under about 100 cm⁻¹ is damped by Grimme's formula. All the methods share these terms.", "rates": "Transition-state theory from the free reactants over each saddle, with Eckart's tunnelling. That is in series with their meeting, as hard spheres 5 Å across, and with the products' parting, by detailed balance with such a meeting (or for a single product, with its falling apart at kT/h). They're forward rates, in the limit of high pressure, with any complex in a steady state. An error of 10 kJ/mol changes one eightfold at 300 °C. The shared entropies' error can be tenfold too, and isn't in the spread."}, "known_errors": ["Against measurements on small molecules, ωB97M-V missed three of our five marks. Its reaction enthalpies are off by 7 kJ/mol on average (8%) in 27 cases with no transition metal, which passed, and by 20 (24%) in 14 with one, which missed. Its 16 rates of abstraction are off threefold on average, which passed. Its 12 other rates are off twentyfold, and their changes between like cases by 106%, which missed. The worst are its only two of transition metals: Ti(NMe2)4 with NH3 is ten million times too slow, for no known reason, and Fe(CO)4 with H2, which changes spin, 20,000 times too fast. Its 20 activation energies are off by 7 kJ/mol (42%), which missed. In that order CCSD(T), which lacks that Ti case, is off by 6%, 16%, elevenfold, eightfold and 21%. Four more cases have no calculated rate. Nearly all the rates are of silanes and germanes, and none is of Mo, W, Ru, Rh or Ir, nor of an exchange between centres, a silylation, an addition to an oxo or a transfer of O.", "In 47 random cases with a rate, most of them small, a separate search from other random starts gave one over ten times higher in 1 (2%), by 300,000 times, and over ten times lower in 2.", "DFT refines only the potential's lowest saddle for a stage, unless that fails. "], "molecules": {"CrO2Cl2": {"spin": "singlet", "charges_e": ["Cr +0.70"], "dipole_D": 0.34, "symmetry_number": 2}, "H2O": {"spin": "singlet", "reacting_bonds": ["H–O 0.96 Å, order 1.00"], "dipole_D": 2.05, "symmetry_number": 2}, "CrO(OH)2Cl2": {"spin": "singlet", "reacting_bonds": ["Cr–O 1.74 Å, order 1.25", "H–O 0.97 Å, order 0.91"], "charges_e": ["Cr +0.72"], "dipole_D": 1.48, "symmetry_number": 1}}, "the_parted_bond_in_the_product": "H–O 3.77 Å, order 0.00", "reaction_enthalpy_at_298_K_kJ_mol": {"ωB97M-V": 90.5, "PW6B95-D3(BJ)": 83.5, "PBE0-D3(BJ)": 80.7, "r²SCAN-D4": 61.2, "CCSD(T)": 100.2, "range": "39.0 kJ/mol, 47% of their mean size", "signs": "agree"}, "of_which_zero_point_kJ_mol": 8.8, "reaction_entropy_at_298_K_J_mol_K": -150.1, "ωB97M-V_reaction_free_energy_at_1_bar_kJ_mol": {"100 °C": 146.7, "200 °C": 161.8, "300 °C": 176.7, "400 °C": 191.4}, "paths": [{"whole_spin": "singlet", "tries": 192, "path": "The lowest found. A lower one may exist.", "stages": [{"saddle_between": "the reactants' complex and the product, by descents in DFT", "imaginary_mode_cm-1": "1330i", "enthalpy_over_the_free_reactants_at_298_K_kJ_mol": {"ωB97M-V": 139.1, "PW6B95-D3(BJ)": 131.7, "PBE0-D3(BJ)": 125.5, "r²SCAN-D4": 105.8, "CCSD(T)": 146.3, "range": "40.5 kJ/mol, 31% of their mean size", "signs": "agree"}, "of_which_zero_point_kJ_mol": -0.6, "entropy_at_298_K_J_mol_K": -151.6, "parting": ["H–O 1.30 Å, order 0.34"], "forming": ["Cr–O 1.98 Å, order 0.81", "H–O 1.14 Å, order 0.56"], "charge_on_the_first_reactants_atoms_e": -0.02, "structure_Å": "Cr 0.00 0.00 0.00; Cl 0.83 -0.25 1.95; Cl 1.23 1.78 -0.39; O -1.37 0.61 0.20; O -0.23 -1.60 -0.40; O 0.39 -0.23 -1.93; H 0.25 -1.41 -1.41; H 1.18 0.24 -2.23"}]}], "rates": {"°C": [100, 200, 300, 400], "log10_rate_constant_cm3_per_molecule_and_s": {"ωB97M-V": [-33.3, -29.2, -26.5, -24.5], "PW6B95-D3(BJ)": [-32.2, -28.4, -25.8, -24.0], "PBE0-D3(BJ)": [-31.4, -27.7, -25.3, -23.5], "r²SCAN-D4": [-28.6, -25.5, -23.5, -22.0], "CCSD(T)": [-34.3, -30.0, -27.2, -25.1], "range": [5.7, 4.5, 3.7, 3.1]}, "ωB97M-V_log10_chance_per_collision": [-24.0, -20.0, -17.3, -15.4], "ωB97M-V_limited_at_300_°C_by": "a saddle", "ωB97M-V_tunnelling_factor_at_the_highest_saddle": [3.6, 2.1, 1.7, 1.4]}, "doubts": ["A single product has to lose its energy in collisions, so at a reactor's low pressure the rate can be far lower, or the product may fall apart in another way.", "Some of these results are doubtful; see the notes after them."], "notes_on_the_results": {"doubts": ["CrO(OH)2Cl2 also has a triplet, whose energy over the closed shell in kJ/mol is -10 in ωB97M-V, -6 in PW6B95-D3(BJ), -2 in PBE0-D3(BJ), +46 in r²SCAN-D4. Exact exchange favours such states, and the functionals don't all clearly prefer it, so every method's values are for the closed shell."]}, "run_times": ["search over shapes, conformers and spins, with the learned potential OrbMol-v2, 3 runs (3 to 8 atoms): 13 to 38 s each on 4 vCPUs (AMD EPYC, Intel Xeon).", "ωB97X-D3(BJ) relaxations and vibrations, and single points in four functionals, in PySCF, 5 runs (5 to 8 atoms): 191 to 8,164 s each on 8 vCPUs (AMD EPYC, Intel Xeon).", "ωB97X-D3(BJ) relaxations and vibrations, and single points in four functionals, in PySCF (3 atoms): 18 s on 4 vCPUs (AMD EPYC).", "search for a reaction's path, with the learned potential OrbMol-v2, 2 runs (8 atoms): 131 to 333 s each on 16 vCPUs (AMD EPYC, Intel Xeon).", "ωB97X-D3(BJ) saddle search and vibrations, and single points in four functionals, in PySCF (8 atoms): 1,158 s on 8 vCPUs (AMD EPYC).", "CCSD(T) in a triple-zeta basis, and MP2 in that and a quadruple-zeta one, in PySCF, 2 runs (8 atoms): 722 to 1,148 s each on 16 vCPUs (AMD EPYC).", "CCSD(T) in a triple-zeta basis, and MP2 in that and a quadruple-zeta one, in PySCF (5 atoms): 278 s on 8 vCPUs (AMD EPYC).", "CCSD(T) in a triple-zeta basis, and MP2 in that and a quadruple-zeta one, in PySCF (3 atoms): 5 s on 4 vCPUs (AMD EPYC)."]}